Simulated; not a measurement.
{"material": "amorphous Ge₃₁Si₁₆Ga₅Te₄₈", "family": "chalcogenide glasses", "design": {"Ge": 31, "As": 0, "Sb": 0, "Si": 16, "Ga": 5, "chalcogens": {"Te": 100}}, "nominal_atomic_percent": {"Ge": 31, "Si": 16, "Ga": 5, "Te": 48.0}, "method": "One small cell of this glass, which a learned potential quenched from the melt. r²SCAN-D3 in the DFT code relaxed the atoms without spin, in a cell whose volume the potential had set, and HSE06 was run on the result. A gap lies between a cell's highest filled and lowest empty levels at Γ. The gap without tail states leaves about four orbitals per hundred atoms out of each band. The formation energy is from the elements' crystals, with no correction. The quench is many orders of magnitude faster than any real melt's, and the glass has no hydrogen or pores, so a deposited film may be denser or lighter. This composition may crystallise or unmix when it is really melted. In tests r²SCAN-D3 lowered the potential's resting cells by 20 to 75 meV/atom, so the potential's structures are approximate.", "check_against_measurements": "None of these values has been checked against measurements.", "atoms_in_the_cell": {"Ga": 4, "Ge": 25, "Si": 13, "Te": 39}, "shows_crystalline_order": false, "formation_energy_ev_per_atom": 0.045, "r2scan_gap_ev": 0.554, "r2scan_gap_without_tail_states_ev": 1.086, "hse06_gap_ev": 0.845, "hse06_gap_without_tail_states_ev": 1.408, "relaxation": {"converged": true, "steps": 20, "energy_change_ev": -1.737, "largest_force_left_ev_per_angstrom": 0.044}, "structure_from_the_learned_potential": {"cubic_cell_side_angstrom": 13.646, "positions_angstrom": {"Ga": [[13.399, 1.918, 3.87], [5.719, 3.91, 3.168], [5.678, 11.291, 2.821], [2.831, 3.41, 9.529]], "Ge": [[5.222, 0.838, 8.29], [2.04, 4.622, 5.014], [1.991, 8.274, 5.203], [6.411, 6.43, 10.368], [1.537, 5.18, 2.569], [11.595, 2.464, 8.484], [0.591, 9.494, 7.057], [9.53, 6.909, 12.2], [1.98, 9.675, 1.705], [12.761, 6.467, 10.28], [7.618, 4.457, 6.693], [12.172, 2.783, 5.992], [12.744, 9.488, 12.537], [10.92, 5.919, 0.598], [2.661, 2.36, 11.749], [9.584, 13.269, 6.673], [6.734, 8.189, 0.465], [10.898, 10.474, 0.542], [8.126, 8.399, 2.575], [2.877, 2.383, 5.611], [7.411, 10.277, 9.224], [7.798, 0.418, 8.208], [9.454, 8.945, 8.794], [1.891, 0.692, 4.075], [7.951, 10.694, 3.458]], "Si": [[1.352, 12.492, 13.321], [4.322, 0.736, 12.298], [3.562, 6.423, 5.218], [8.658, 11.173, 5.749], [5.208, 6.189, 3.595], [10.199, 1.478, 5.261], [1.755, 12.128, 5.176], [3.49, 13.057, 0.379], [9.04, 3.525, 4.878], [2.386, 5.556, 8.573], [10.714, 12.114, 10.351], [4.53, 2.73, 1.453], [3.539, 0.759, 2.311]], "Te": [[0.457, 5.563, 6.877], [8.905, 2.799, 8.734], [4.505, 6.571, 7.526], [9.007, 12.21, 1.673], [11.04, 5.048, 5.235], [5.579, 0.083, 3.642], [5.1, 11.112, 0.296], [12.97, 3.71, 10.403], [11.29, 12.912, 12.636], [13.128, 3.695, 1.96], [7.237, 5.759, 12.987], [0.479, 0.924, 12.166], [8.901, 9.49, 12.54], [1.712, 7.357, 10.163], [1.956, 1.567, 7.909], [4.328, 7.347, 1.561], [5.595, 2.845, 5.627], [4.582, 12.793, 10.394], [8.268, 3.747, 2.504], [2.278, 11.519, 7.576], [3.373, 10.384, 4.05], [11.241, 0.494, 3.211], [10.685, 8.011, 2.341], [9.095, 6.438, 9.444], [13.129, 11.025, 5.125], [5.441, 3.143, 9.636], [6.296, 1.758, 13.479], [11.724, 9.763, 9.97], [6.393, 11.027, 6.924], [1.485, 10.452, 11.858], [3.049, 4.177, 13.609], [0.133, 11.81, 1.778], [8.173, 12.569, 10.464], [0.493, 7.723, 3.062], [5.647, 9.022, 10.639], [11.815, 13.339, 8.394], [10.094, 9.142, 6.279], [13.167, 6.875, 13.035], [7.262, 7.131, 4.726]]}}, "structure_relaxed_by_dft": {"cubic_cell_side_angstrom": 13.646, "positions_angstrom": {"Ga": [[13.286, 1.785, 3.895], [5.871, 4.051, 3.166], [5.64, 11.119, 2.895], [2.805, 3.594, 9.514]], "Ge": [[5.021, 0.83, 8.211], [2.2, 4.578, 4.866], [1.804, 8.165, 5.065], [6.22, 6.424, 10.407], [1.333, 4.832, 2.498], [11.604, 2.505, 8.41], [0.396, 9.562, 6.9], [9.757, 6.714, 12.05], [2.436, 9.833, 1.143], [12.555, 6.597, 10.389], [7.237, 4.308, 7.027], [12.023, 2.653, 5.946], [13.004, 9.915, 12.874], [11.247, 6.067, 0.738], [2.582, 2.573, 11.832], [9.471, 13.218, 6.734], [7.416, 7.672, 0.887], [10.634, 10.635, 0.692], [8.669, 8.111, 2.978], [2.883, 2.351, 5.633], [7.279, 10.232, 9.18], [7.697, 0.399, 8.293], [9.355, 8.909, 8.804], [1.936, 0.708, 4.018], [7.966, 10.475, 3.446]], "Si": [[1.469, 12.683, 13.121], [4.368, 1.0, 12.277], [3.577, 6.527, 5.12], [8.656, 11.06, 5.769], [5.4, 6.323, 3.686], [10.056, 1.391, 5.255], [1.764, 12.103, 5.065], [3.562, 13.242, 0.299], [8.795, 3.413, 5.138], [2.28, 5.703, 8.45], [10.667, 12.083, 10.379], [4.659, 2.755, 1.569], [3.709, 0.732, 2.37]], "Te": [[0.492, 5.536, 6.616], [8.958, 2.682, 8.969], [4.439, 6.666, 7.46], [8.63, 12.184, 1.645], [10.772, 4.941, 5.69], [5.662, 13.556, 3.737], [4.949, 11.148, 0.331], [12.822, 3.821, 10.319], [11.271, 12.849, 12.647], [12.76, 3.686, 1.962], [7.433, 5.609, 12.953], [0.426, 1.138, 12.174], [8.759, 9.195, 12.799], [1.446, 7.589, 9.805], [1.88, 1.676, 7.925], [4.856, 7.662, 1.598], [5.555, 2.774, 5.536], [4.539, 12.982, 10.428], [8.413, 3.786, 2.676], [2.39, 11.351, 7.395], [3.198, 10.278, 3.815], [11.082, 0.497, 3.139], [11.271, 7.908, 2.682], [8.678, 6.441, 9.209], [13.045, 11.282, 5.044], [5.45, 3.177, 9.531], [6.336, 2.018, 13.474], [11.542, 9.685, 10.09], [6.344, 10.904, 6.865], [1.601, 10.731, 11.524], [3.026, 4.324, 0.313], [0.29, 11.672, 1.472], [8.114, 12.453, 10.458], [1.002, 7.475, 2.579], [5.493, 9.021, 10.548], [11.731, 13.258, 8.351], [10.172, 9.1, 6.349], [13.406, 6.913, 12.965], [7.365, 7.165, 5.04]]}}, "run_times": ["a learned potential's quench at 0.5 K/ps in LAMMPS, 4 melts to a run, 4 runs (400 atoms): 6,084 to 6,346 s each on 4 vCPUs (AMD EPYC).", "a learned potential's quench of 6 small cells in LAMMPS (81 atoms): 265 s on 4 vCPUs (AMD EPYC).", "r²SCAN-D3 relaxation, 6 runs (80 to 81 atoms): 143 to 323 s each on 16 vCPUs (AMD EPYC).", "r²SCAN-D3 single point, 6 runs (80 to 81 atoms): 9 to 26 s each on 16 vCPUs (AMD EPYC, Intel Xeon).", "HSE06 single point, 6 runs (80 to 81 atoms): 45 to 51 s each on 16 vCPUs (AMD EPYC, Intel Xeon)."]}